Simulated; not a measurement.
{"material": "amorphous Sb₁₃As₁₁Se₅₇.₈Te₁₈.₂", "family": "chalcogenide glasses", "design": {"Ge": 0, "As": 11, "Sb": 13, "Si": 0, "Ga": 0, "chalcogens": {"Se": 76, "Te": 24}}, "nominal_atomic_percent": {"Sb": 13, "As": 11, "Se": 57.76, "Te": 18.24}, "method": "One small cell of this glass. Two learned potentials were used, both NEPs fitted to r²SCAN-D3. The second is the first, fitted further with 1,739 structures of Sb with S, Se or Te. The second quenched this cell from the melt, at the density of its own larger glasses. The first's quench, which is also among the runs, only gave the glass's own record its density. r²SCAN-D3 in the DFT code relaxed the atoms without spin, with the volume held, and HSE06 was run on the result. A gap lies between a cell's highest filled and lowest empty levels at Γ. The gap without tail states leaves about four orbitals per hundred atoms out of each band. The formation energy is from the elements' crystals, with no correction. The quench is many orders of magnitude faster than any real melt's, and the glass has no hydrogen or pores, so a deposited film may be denser or lighter. This composition may crystallise or unmix when it is really melted. The potentials' structures are approximate, which can leave the gaps a little too narrow, and the second's haven't been compared with measurements. No glass with Sb and without Ge was compared with measurements.", "check_against_measurements": "None of these values has been checked against measurements.", "atoms_in_the_cell": {"As": 9, "Sb": 11, "Se": 48, "Te": 15}, "shows_crystalline_order": false, "formation_energy_ev_per_atom": -0.014, "r2scan_gap_ev": null, "r2scan_gap_without_tail_states_ev": 1.328, "hse06_gap_ev": null, "hse06_gap_without_tail_states_ev": 1.775, "relaxation": {"converged": true, "largest_force_left_ev_per_angstrom": 0.058}, "structure_from_the_learned_potential": {"cubic_cell_side_angstrom": 13.768, "positions_angstrom": {"As": [[6.923, 8.753, 9.245], [9.059, 11.882, 4.104], [11.291, 8.226, 4.056], [1.14, 6.893, 13.055], [7.425, 2.787, 0.545], [9.545, 6.864, 6.701], [3.163, 0.069, 7.08], [0.045, 10.074, 13.528], [12.808, 5.996, 12.021]], "Sb": [[7.704, 5.09, 9.46], [13.026, 2.271, 12.599], [8.234, 1.597, 3.875], [1.922, 0.956, 10.343], [8.572, 5.773, 3.13], [8.265, 12.701, 7.481], [1.447, 13.568, 0.364], [3.998, 11.33, 9.938], [10.485, 7.797, 10.285], [11.059, 12.497, 12.526], [12.206, 4.151, 4.183]], "Se": [[6.281, 2.099, 7.853], [6.05, 9.344, 1.036], [3.279, 8.89, 7.34], [7.252, 6.325, 7.193], [5.964, 3.176, 5.773], [0.667, 12.53, 11.905], [12.894, 11.528, 4.025], [1.185, 10.879, 3.116], [4.348, 0.049, 10.734], [5.92, 4.648, 1.025], [4.005, 7.256, 10.581], [10.275, 5.409, 9.196], [10.392, 12.241, 6.091], [12.681, 0.83, 0.962], [7.49, 7.21, 11.044], [1.965, 2.102, 12.787], [9.009, 8.433, 4.859], [0.213, 4.533, 10.595], [3.647, 3.639, 5.84], [9.949, 13.709, 2.816], [6.475, 10.707, 10.616], [7.014, 12.892, 5.119], [12.546, 4.483, 0.099], [2.985, 3.198, 9.18], [12.789, 7.969, 8.863], [4.701, 12.071, 7.518], [4.754, 3.59, 10.673], [9.946, 2.153, 11.317], [11.599, 9.952, 12.601], [10.658, 12.433, 9.896], [1.375, 8.973, 11.844], [3.65, 4.08, 3.542], [11.439, 10.247, 2.657], [13.648, 7.95, 1.023], [12.331, 2.117, 5.898], [9.869, 4.708, 5.511], [9.181, 9.335, 8.576], [12.614, 9.862, 7.547], [1.1, 12.645, 6.579], [3.974, 5.396, 11.976], [6.403, 1.265, 2.064], [8.548, 1.55, 7.552], [13.656, 5.976, 5.315], [10.882, 6.656, 2.29], [9.335, 3.417, 1.988], [1.436, 8.843, 4.248], [0.379, 2.559, 7.294], [7.475, 6.334, 0.657]], "Te": [[8.287, 12.351, 13.14], [7.634, 1.037, 11.419], [11.414, 1.029, 9.477], [0.538, 11.432, 8.713], [13.627, 5.041, 7.743], [4.46, 12.794, 13.684], [3.363, 6.498, 8.235], [1.275, 0.8, 3.745], [5.068, 7.003, 4.297], [5.231, 9.358, 5.718], [8.533, 9.945, 0.914], [4.951, 11.345, 2.187], [2.957, 7.643, 2.605], [3.83, 0.136, 4.516], [1.39, 3.34, 2.625]]}}, "structure_relaxed_by_dft": {"cubic_cell_side_angstrom": 13.768, "positions_angstrom": {"As": [[7.17, 8.959, 9.303], [9.115, 12.183, 4.058], [10.918, 8.323, 3.366], [1.126, 6.95, 13.167], [6.86, 2.719, 0.665], [9.736, 6.966, 6.359], [3.105, 13.211, 7.11], [13.536, 10.028, 13.671], [13.035, 5.835, 11.906]], "Sb": [[7.805, 5.271, 9.222], [13.145, 2.291, 12.902], [7.892, 1.838, 4.034], [2.148, 1.062, 10.461], [7.966, 6.011, 2.588], [8.457, 12.882, 7.476], [1.608, 13.212, 0.301], [4.255, 11.267, 10.149], [10.677, 7.629, 10.319], [11.747, 12.697, 12.231], [12.095, 4.251, 4.12]], "Se": [[6.326, 1.841, 8.132], [6.207, 9.436, 0.901], [2.894, 8.609, 7.39], [7.444, 6.705, 7.038], [5.801, 3.753, 6.751], [0.709, 12.366, 11.707], [13.081, 11.323, 3.749], [1.379, 10.718, 2.803], [4.504, 0.006, 10.816], [5.315, 4.438, 1.378], [4.029, 7.449, 10.919], [10.384, 5.377, 8.978], [10.48, 12.076, 6.037], [12.876, 0.909, 1.287], [7.548, 7.217, 10.961], [2.115, 1.895, 13.01], [8.892, 8.568, 4.642], [0.359, 4.178, 10.663], [3.493, 3.627, 6.428], [9.955, 0.519, 3.196], [6.701, 10.792, 10.867], [7.086, 13.069, 5.214], [12.562, 4.579, 0.171], [3.571, 3.123, 9.521], [13.063, 7.958, 9.144], [5.025, 11.844, 7.7], [5.098, 3.816, 11.183], [9.836, 2.211, 11.372], [11.474, 10.146, 12.292], [10.933, 12.774, 9.705], [1.412, 9.132, 12.181], [3.802, 3.643, 4.034], [11.255, 10.576, 2.397], [13.214, 7.843, 0.863], [12.235, 2.166, 5.678], [9.676, 4.882, 5.063], [9.475, 9.439, 8.761], [12.576, 9.498, 7.414], [1.641, 11.56, 6.249], [3.736, 5.481, 12.149], [6.201, 1.02, 2.205], [8.68, 1.725, 7.688], [13.45, 6.001, 5.392], [9.959, 7.218, 1.417], [8.84, 3.507, 1.87], [1.343, 8.589, 3.96], [0.448, 2.638, 6.883], [6.599, 6.086, 0.318]], "Te": [[8.625, 12.921, 13.672], [7.971, 0.552, 11.279], [11.602, 1.45, 9.512], [13.565, 11.73, 8.045], [13.682, 4.974, 7.828], [4.459, 12.561, 13.718], [3.52, 6.48, 8.537], [1.513, 0.523, 3.404], [4.957, 6.957, 4.363], [4.814, 9.305, 5.749], [8.594, 10.154, 0.222], [4.973, 11.149, 2.332], [2.782, 7.129, 2.581], [3.925, 0.089, 4.66], [1.577, 3.33, 2.964]]}}, "notes_on_the_results": {"why_null": "Values of r2scan_gap_ev and hse06_gap_ev that aren't known to be sound are left out."}, "run_times": ["the first learned potential's quench at 0.5 K/ps in LAMMPS, 4 melts to a run, 4 runs (400 atoms): 5,369 to 5,962 s each on 4 vCPUs (AMD EPYC).", "the second learned potential's quench at 0.5 K/ps in LAMMPS, 16 melts to a run: 4,657 s on 16 vCPUs (Intel Xeon).", "the second learned potential's quench of small cells in LAMMPS, 6 cells to a run: 161 s on 8 vCPUs (AMD EPYC).", "r²SCAN-D3 relaxation of the atoms in the DFT code, 6 cells to a run: 728 s on 16 vCPUs (AMD EPYC).", "HSE06 single point, 6 cells to a run: 197 s on 16 vCPUs (AMD EPYC).", "r²SCAN-D3 single point, 6 cells to a run: 77 s on 16 vCPUs (AMD EPYC)."]}